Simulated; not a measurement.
{"property": "segregation of a dopant, solute or vacancy to a planar fault", "host": "CdTe", "host_structure": "zinc-blende", "fault": "intrinsic stacking fault on (1 1 1)", "guest": "I on a site of Te, at a charge of +1", "series": ["Guests on sites of Te at the intrinsic stacking fault on (1 1 1) in zinc-blende CdTe"], "definition": "A segregation energy is that of the cell with the guest at a site, less that with it at the reference, 8.1 Å from the fault's middle. A negative one means that the fault binds the guest. The cell has a uniform background of opposite charge, and no free carriers. The record is for this charge alone, which needn't be the stable one. The fault is polar: in r²SCAN an electron's potential energy steps by +0.015 eV across it, as the height rises towards the cation face. So a positive guest lies 0.015 eV higher anywhere below the fault, until free carriers screen the step. Its energies are shifted to count from the crystal on the other side, with the repeated cell's own field taken out. Every method takes r²SCAN's step, so they agree more than they otherwise would.", "method": "r²SCAN, with plane waves and PAW, in a fixed periodic cell of 120 sites, in which the faults lie 19 Å apart and the guest 16.1 Å from its images. The learned potential PET-MAD, which knows no charge, relaxed 20 starts, with the guest or its neighbours pushed off each site. r²SCAN relaxed every atom, from each ideal site, shaken and without symmetry. The plane waves faded out smoothly about a cutoff of 390 eV, with Gaussian smearing of 0.01 eV, and energies are taken to zero width. The k-mesh was 2×2×1, shifted off Γ. The DFT code's search for lower electronic states ran on each final structure, and included magnetic ones. HSE06 and PBEsol repeated the main sites as single points on r²SCAN's structures, at 300 and 300 eV. The structures were scaled by 0.990 for PBEsol, which brings the pure host to that functional's own volume. There is no spin–orbit coupling, and no vibration or temperature. Neighbours are listed out to 3.46 Å, or to 1.22 times the nearest one's distance if that is more.", "known_errors": "No segregation energy has been checked against a measurement. Wider or longer cells moved ten guests' energies by 0.003 eV (3%) on average, and at most by 0.019. A search with about three times the starts, and harder shakes, changed one of 32 cases drawn at random by over 0.01 eV: an interstitial H, by 0.08. None of those guests had a lone pair.", "segregation_energy_on_the_site_nearest_the_fault's_middle_eV": {"r2SCAN": -0.004, "HSE06": -0.002, "PBEsol": -0.005}, "agreement": "Every method is within 0.01 of zero.", "lowest_site_near_the_fault": {"height_ang": 3.32, "segregation_energy_eV": {"r2SCAN": -0.007, "HSE06": -0.006, "PBEsol": -0.007}}, "sites": [{"height_ang": -0.48, "segregation_energy_eV": {"r2SCAN": -0.004, "HSE06": -0.002, "PBEsol": -0.005}, "r2SCAN": {"without_the_guest": {"stacking": "hexagonal", "neighbours_ang": "4 Cd at 2.842", "bader_charge_e": -0.63}, "neighbours_ang": "3 Cd at 3.097, 1 Cd at 3.105", "move_off_the_site_ang": 0.0, "bader_charge_e": -0.5, "gap_on_a_mesh_that_misses_the_band_edges_eV": 2.13}}, {"height_ang": 3.32, "segregation_energy_eV": {"r2SCAN": -0.007, "HSE06": -0.006, "PBEsol": -0.007}, "r2SCAN": {"without_the_guest": {"stacking": "hexagonal", "neighbours_ang": "4 Cd at 2.841", "bader_charge_e": -0.62}, "neighbours_ang": "3 Cd at 3.096, 1 Cd at 3.106", "move_off_the_site_ang": 0.0, "bader_charge_e": -0.5, "gap_on_a_mesh_that_misses_the_band_edges_eV": 2.13}}, {"height_ang": -4.27, "segregation_energy_eV": {"r2SCAN": 0.011}, "r2SCAN": {"without_the_guest": {"stacking": "cubic", "neighbours_ang": "4 Cd at 2.841", "bader_charge_e": -0.62}, "neighbours_ang": "3 Cd at 3.098, 1 Cd at 3.103", "move_off_the_site_ang": 0.0, "bader_charge_e": -0.5, "gap_on_a_mesh_that_misses_the_band_edges_eV": 2.09}}, {"height_ang": 7.11, "segregation_energy_eV": {"r2SCAN": 0.0}, "r2SCAN": {"without_the_guest": {"stacking": "cubic", "neighbours_ang": "4 Cd at 2.839", "bader_charge_e": -0.62}, "neighbours_ang": "2 Cd at 3.095, 1 Cd at 3.098, 1 Cd at 3.105", "move_off_the_site_ang": 0.0, "bader_charge_e": -0.5, "gap_on_a_mesh_that_misses_the_band_edges_eV": 2.08}}, {"height_ang": -8.06, "role": "the reference", "stands_at_eV": 0.015, "r2SCAN": {"without_the_guest": {"stacking": "cubic", "neighbours_ang": "4 Cd at 2.839", "bader_charge_e": -0.62}, "neighbours_ang": "2 Cd at 3.095, 2 Cd at 3.100", "move_off_the_site_ang": 0.0, "bader_charge_e": -0.5, "gap_on_a_mesh_that_misses_the_band_edges_eV": 2.07}}], "clean_fault_r2SCAN": {"energy_mJ_per_m2": 9.3, "expansion_along_the_normal_ang": 0.017, "volume_for_each_site_ang3": 35.28}, "perfect_crystal_r2SCAN": {"space_group": "F-43m (216)", "unstrained_cell_to_which_the_indices_refer": {"a_ang": 6.558, "b_ang": 6.558, "c_ang": 6.558, "alpha": 90.0, "beta": 90.0, "gamma": 90.0}, "bulk_modulus_at_fixed_shape_and_sites_GPa": 40, "unstrained_gap_eV": 1.17}, "structures_r2SCAN": {"about": "The atoms are those nearest the guest, in Å from it, with z along the fault's normal.", "cell_ang": [[13.911, -8.031, 0.0], [0.0, 16.063, 0.0], [0.0, 0.0, 18.946]], "at_a_height_of_-0.48_ang": ["I 0.000 0.000 0.000", "Cd 0.000 -2.920 1.029", "Cd -2.530 1.460 1.029", "Cd 2.530 1.461 1.030", "Cd 0.000 0.000 -3.105", "Te 2.302 4.045 -0.018", "Te 4.654 -0.030 -0.018", "Te -2.352 -4.016 -0.019", "Te 2.353 -4.016 -0.018", "Te -4.654 -0.029 -0.019", "Te -2.301 4.045 -0.018", "Te 2.348 1.355 -3.793", "Te 0.001 -2.711 -3.793", "Te -2.347 1.356 -3.793", "Te 0.001 -2.680 3.820", "Te -2.321 1.341 3.820", "Te 2.322 1.340 3.820", "Cd 0.000 0.000 4.752"], "at_the_reference": ["I 0.000 0.000 0.000", "Cd -2.526 -1.457 1.032", "Cd -0.002 2.919 1.034", "Cd 2.528 -1.461 1.036", "Cd -0.001 0.000 -3.102", "Te 4.652 0.024 -0.017", "Te 2.346 4.018 -0.018", "Te -2.307 -4.041 -0.018", "Te 2.305 -4.042 -0.018", "Te -4.654 0.024 -0.018", "Te -2.348 4.018 -0.018", "Te -2.307 -1.333 3.817", "Te -0.001 2.664 3.818", "Te 2.347 1.355 -3.786", "Te 0.000 -2.710 -3.785", "Te -2.348 1.355 -3.786", "Te 2.307 -1.332 3.819"]}, "run_times": ["r²SCAN relaxation of the perfect crystal, in the DFT code (2 atoms): 9 s on 8 vCPUs (AMD EPYC).", "r²SCAN relaxation of a fault, with single points of it and of the perfect crystal, in the DFT code, 2 runs (10 to 28 atoms): 30 to 155 s each on 16 vCPUs (AMD EPYC).", "a search of a guest's sites and forms on the learned potential PET-MAD (120 atoms): 45 s on 16 vCPUs (AMD EPYC).", "r²SCAN runs of the wide cell without a guest, in the DFT code, 2 runs (120 atoms): 37 to 125 s each on 16 vCPUs (AMD EPYC, Intel Xeon 6975P-C).", "r²SCAN relaxation and single point of a guest at one site, in the DFT code, 5 runs (120 atoms): 257 to 961 s each on 16 vCPUs (AMD EPYC, Intel Xeon).", "HSE06 single points on r²SCAN's structures, in the DFT code (120 atoms): 66 s on one H100.", "PBEsol search for the perfect crystal's volume, in the DFT code (2 atoms): 4 s on 8 vCPUs (AMD EPYC).", "PBEsol single points on r²SCAN's structures, in the DFT code, 3 runs (120 atoms): 123 to 189 s each on 16 vCPUs (AMD EPYC 9755, Intel Xeon)."]}